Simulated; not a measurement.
{"formula": "FrCu2ICl2", "space_group": "P2_1/m", "property": "band gap", "method": {"name": "HSE06, without phonons or spin–orbit coupling, but for the values that name the coupling", "program": "dft", "known_error": "In our tests on 80 compounds of Cu or Ag, HSE06 missed the measured gap by 0.35 eV on average, and was usually too narrow."}, "notes": ["The change that spin–orbit coupling makes to the gap is from HSE06 made self-consistent with it.", "The remaining notes are on the crystal's structure and ground state.", "Nearly all the compounds of Fr from which the hull is built are copies of like elements' compounds, so a missing competing phase is likelier than usual."], "values": {"band_gap_eV": 3.42, "gap_type": "direct", "valence_top_at": "Γ", "conduction_bottom_at": "Γ", "least_direct_gap_eV": 3.42, "band_gap_with_spin_orbit_eV": 3.35, "least_direct_gap_with_spin_orbit_eV": 3.35}, "structure": {"cell": {"a": 7.531, "b": 5.743, "c": 8.33, "beta": 109.98}, "sites": [["Fr", "2e", 0.1593, 0.25, 0.3517], ["Cu", "4f", 0.3839, 0.5205, 0.8504], ["I", "2e", 0.6842, 0.25, 0.9013], ["Cl", "2e", 0.1325, 0.25, 0.7667], ["Cl", "2e", 0.6505, 0.25, 0.389]], "relaxed_in": "r²SCAN+rVV10", "starting_structure": "a guess, made by putting other elements into another crystal's structure, with its cell estimated from like compounds, by learned potentials and a fit to DFT's volumes"}, "ground_state": {"method": "r²SCAN+rVV10", "program": "dft", "energy_above_hull_meV_per_atom": 0, "band_gap_eV": 2.33, "band_gap_with_spin_orbit_eV": 2.3, "magnetic_order": "none"}, "run_times": {"this_property": ["HSE06 single point with band energies (12 atoms, 36 k-points, bands at 6 k-points): 47 s on 32 vCPUs (Intel Xeon).", "HSE06 single point (12 atoms, 18 k-points): 24 s on 16 vCPUs (Intel Xeon).", "HSE06+SOC single point (12 atoms, 18 k-points): 6.8 min on 32 vCPUs (Intel Xeon).", "Together these used 4.2 vCPU-hours."]}}